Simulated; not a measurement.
{"series": "Si at the Σ13 (510)[001] symmetric tilt boundary of fcc metals", "what_changes": "the host", "about": "These values are gathered from the members' own records, and the series may have further members that aren't given here. A pair of members is compared in the methods that have both. The methods disagree on it if two put it in opposite orders, each by more than any stated margin, and it's otherwise too close to tell if one is within that margin. Signs are counted likewise. A percentage is null where the mean size is within the margin. Agreement between methods doesn't show that they're right.", "quantities": [{"quantity": "segregation energy, in eV: the guest's lowest form at the boundary less its lowest in the bulk, so negative where it's bound", "methods_and_checks": ["r²SCAN relaxations, from a learned potential's search, with the other methods as single points on those structures, scaled to their own lattices. They're at 0 K, with one guest in a small periodic cell. In our tests on 14 cases in metals, twice the area moved the lowest segregation energy by 0.04 eV on average (6% of the mean size, and at most 0.20 eV), and the change in the work of separation by 0.05 eV on average (5% of the mean size, and at most 0.39 eV). Harder searches on other potentials found a form over 0.05 eV lower, in the bulk or at the boundary, in none of 40 random cases, and on the faces in 1 of 40. This sort missed its lab check, of segregation energies in metals. Differences between guests' enthalpies in one metal were off by 0.43 eV, or 139% of their measured size. The median of three of our higher-energy boundaries stood for a polycrystal. Ours is the lowest site's energy at 0 K, while a measurement is made hot, and averages over many sites."], "members": [{"member": "Al", "r²SCAN": -0.44, "PBEsol": -0.36, "RPBE": -0.34}, {"member": "Cu", "r²SCAN": -0.34, "PBEsol": -0.33, "RPBE": -0.31}], "agreement": {"margin": 0.05, "all methods": {"on_each_member's_sign": {"agree": 2, "disagree": 0}, "on_each_pair's_order": {"agree": 0, "disagree": 0, "too_close_to_tell": 1}}, "PBEsol against r²SCAN": {"on_each_member's_sign": {"agree": 2, "disagree": 0}, "on_each_pair's_order": {"agree": 0, "disagree": 0, "too_close_to_tell": 1}, "mean_difference": 0.045, "mean_absolute_difference_as_percent_of_the_mean_size": 11.5, "mean_absolute_difference_in_changes_between_members_as_percent_of_their_mean_size": 70.0}, "RPBE against r²SCAN": {"on_each_member's_sign": {"agree": 2, "disagree": 0}, "on_each_pair's_order": {"agree": 0, "disagree": 0, "too_close_to_tell": 1}, "mean_difference": 0.065, "mean_absolute_difference_as_percent_of_the_mean_size": 16.7, "mean_absolute_difference_in_changes_between_members_as_percent_of_their_mean_size": 70.0}}}, {"quantity": "change in the ideal work of separation, in eV for each guest, when the boundary is parted into two free faces, with the guest in its lowest form on or just under either face", "methods_and_checks": ["r²SCAN relaxations, from a learned potential's search, with the other methods as single points on those structures, scaled to their own lattices. They're at 0 K, with one guest in a small periodic cell. In our tests on 14 cases in metals, twice the area moved the lowest segregation energy by 0.04 eV on average (6% of the mean size, and at most 0.20 eV), and the change in the work of separation by 0.05 eV on average (5% of the mean size, and at most 0.39 eV). Harder searches on other potentials found a form over 0.05 eV lower, in the bulk or at the boundary, in none of 40 random cases, and on the faces in 1 of 40. This sort passed its lab check, of the sign of a guest's effect on cohesion in metals. Most of those measurements are loose, and the size of the change is unchecked."], "members": [{"member": "Al", "r²SCAN": -0.1, "PBEsol": 0.0, "RPBE": -0.08}, {"member": "Cu", "r²SCAN": -0.11, "PBEsol": -0.04, "RPBE": 0.04}], "agreement": {"margin": 0.05, "all methods": {"on_each_member's_sign": {"agree": 0, "disagree": 0, "too_close_to_tell": 2}, "on_each_pair's_order": {"agree": 0, "disagree": 0, "too_close_to_tell": 1}}, "PBEsol against r²SCAN": {"on_each_member's_sign": {"agree": 0, "disagree": 0, "too_close_to_tell": 2}, "on_each_pair's_order": {"agree": 0, "disagree": 0, "too_close_to_tell": 1}, "mean_difference": 0.085, "mean_absolute_difference_as_percent_of_the_mean_size": 81.0, "mean_absolute_difference_in_changes_between_members_as_percent_of_their_mean_size": null}, "RPBE against r²SCAN": {"on_each_member's_sign": {"agree": 1, "disagree": 0, "too_close_to_tell": 1}, "on_each_pair's_order": {"agree": 0, "disagree": 0, "too_close_to_tell": 1}, "mean_difference": 0.085, "mean_absolute_difference_as_percent_of_the_mean_size": 81.0, "mean_absolute_difference_in_changes_between_members_as_percent_of_their_mean_size": null}}}]}